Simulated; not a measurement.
{"material": "Fd-3m Si(100) on Pca2₁ Bi₂WO₆(010)", "family": "junctions of semiconductors and insulators", "design": {"substrate": "Bi2WO6", "film": "Si", "fit": 1}, "method": "Our DFT code. r²SCAN+rVV10 with PAW at 480 eV and a dipole correction, on two stoichiometric slabs that meet at one interface, in vacuum. A metal's slab is about 12 Å thick, and another's about 18 to 22 Å, or less in the densest crystals. The learned potential PET-MAD, with D3, thins the strained film, relaxes each slab's far face, and searches the placings of a few stored endings. It moves a magnetic metal, and some other magnets, only as a whole, and those thin as a usual metal does. For up to three pairs of endings, DFT then relaxes up to 6 Å on each side of the interface, with the rest of the film rigid, and the same atoms of each slab alone. The values are those of the pair with the highest work of separation less the cost of its two cuts, which is the potential's less what the bare slabs gain in DFT. Band edges are the unstrained bulk crystals' in HSE06, plus spin–orbit shifts from r²SCAN in VASP where an element is as heavy as Cu (in a magnet, only with Se, Br, Te or I). They are lined up by the atoms' potentials in each slab's middle, and followed to the interface along any field there. Where a metal's carriers enter r²SCAN's own bands, they are read just behind the relaxed atoms. The crystals were relaxed once beforehand in VASP's r²SCAN+rVV10, and PET-MAD ranked their faces.", "check_against_measurements": {"summary": "The valence offsets were compared with published measurements on 103 pairs, whatever face was measured, and the conduction offsets on 40, many of them derived from measured gaps. They were 0.91 and 0.93 eV off (root mean square). Half of the valence offsets were within 0.38 eV, but 19 missed by over 1 eV, and the worst by 3.9 eV. Sorted afterwards, those with a face that is said to be made neutral by a partly filled plane, or with a warning of a field, did no better than predicting no change, and those with a gap of over 6 eV were about 1.2 eV off. The work and the dipole are unchecked. About a fifth of the library was added after this comparison: most of its magnets, ordered alloys and semimetals, every crystal of over 24 atoms, and those with Pr, Nd or a noble gas.", "properties": {"valence offset": {"bar": "missed, with a mean error in a change of 0.92 eV, against a bar of 0.35 and 1.76 for predicting no change", "least_change_taken_as_resolved": "0.95 eV"}, "conduction offset": {"bar": "missed, with a mean error in a change of 0.70 eV, against a bar of 0.35 and 1.42 for predicting no change", "least_change_taken_as_resolved": "0.95 eV"}}}, "known_limit": "Our DFT code often warns that a k-mesh, which is shifted off Γ, lacks the crystal's symmetry. For 107 bulk crystals with that warning, the HSE06 gaps were within 0.1 eV of VASP's. Its effect on the slabs is untested.", "no_result": "The band edges of bulk Bi₂WO₆ couldn't be calculated, so no DFT was run on the interface. The electrons did not reach self-consistency.", "run_times": ["r²SCAN+rVV10 potentials and edges of a bulk crystal in our DFT code, 2 runs (2 to 36 atoms): 5 to 12 s each on 16 vCPUs (AMD EPYC, Intel Xeon).", "HSE06 band edges of a bulk crystal in our DFT code (36 atoms): 23 s on 60 vCPUs (AMD EPYC).", "a step, with no result: 843 s on 16 vCPUs (AMD EPYC).", "HSE06 band edges of a bulk crystal in our DFT code (2 atoms): 6 s on 16 vCPUs (Intel Xeon).", "structure search with the learned potential PET-MAD and D3 (110 atoms): 252 s on 16 vCPUs (Intel Xeon)."]}